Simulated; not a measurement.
{"material": "amorphous Si₄₂Mg₂₆Al₂₅Ta₇ oxide", "family": "silicate, aluminate and oxynitride glasses", "design": {"Al": 25, "Mg": 26, "Sr": 0, "La": 0, "Y": 0, "Sc": 0, "Ta": 7, "Ti": 0, "nitrogen": 0}, "nominal_atomic_percent": {"Si": 15.85, "Mg": 9.81, "Al": 9.43, "Ta": 2.64, "O": 62.26}, "method": "One small cell of this glass, which a learned potential quenched from the melt. r²SCAN in the DFT code relaxed the atoms without spin, in a cell whose volume the potential had set, and HSE06 was run on the result. A gap lies between a cell's highest filled and lowest empty levels at Γ, so tail and defect states count. The formation energy is from the elements' crystals and O₂ and N₂ molecules, with no correction. The quench is many orders of magnitude faster than any real melt's, and the glass has no hydrogen or pores, so a deposited film may be denser or lighter. This composition may crystallise or unmix when it is really melted.", "check_against_measurements": "None of these values has been checked against measurements.", "atoms_in_the_cell": {"Al": 7, "Mg": 8, "O": 50, "Si": 12, "Ta": 3}, "shows_crystalline_order": false, "formation_energy_ev_per_atom": -2.988, "r2scan_gap_ev": 4.6, "hse06_gap_ev": 5.816, "relaxation": {"converged": true, "steps": 8, "energy_change_ev": -0.108, "largest_force_left_ev_per_angstrom": 0.018}, "structure_from_the_learned_potential": {"cubic_cell_side_angstrom": 10.174, "positions_angstrom": {"Al": [[0.179, 1.158, 2.986], [7.998, 3.58, 7.433], [3.389, 1.089, 2.284], [2.391, 2.059, 4.938], [6.998, 0.906, 1.069], [6.644, 2.969, 9.695], [8.741, 0.869, 7.24]], "Mg": [[7.456, 5.636, 5.565], [5.224, 7.324, 6.963], [8.547, 6.087, 8.828], [6.137, 0.175, 8.566], [5.846, 5.841, 9.703], [0.589, 9.227, 8.447], [3.028, 8.922, 4.464], [0.204, 6.29, 4.53]], "O": [[9.493, 2.505, 3.674], [2.546, 9.7, 8.255], [1.637, 8.022, 9.909], [6.658, 3.992, 6.259], [1.979, 4.597, 8.085], [4.376, 7.236, 0.64], [4.946, 8.751, 8.727], [9.2, 4.8, 5.116], [0.453, 3.004, 9.687], [1.219, 8.05, 4.889], [9.835, 9.895, 3.815], [8.917, 7.9, 5.502], [4.341, 0.356, 3.585], [7.194, 2.001, 7.948], [4.457, 3.374, 8.075], [5.764, 4.122, 0.677], [6.999, 7.497, 2.512], [7.402, 6.84, 0.035], [7.255, 6.885, 7.243], [2.55, 0.515, 5.784], [9.335, 8.054, 1.271], [7.233, 9.434, 0.594], [6.732, 1.103, 2.72], [9.51, 4.555, 7.825], [10.048, 9.951, 6.502], [0.175, 5.905, 2.638], [4.705, 0.851, 7.3], [3.841, 2.672, 1.894], [9.627, 0.758, 8.837], [6.414, 9.208, 4.388], [7.234, 4.429, 8.854], [6.014, 6.682, 4.953], [6.244, 1.445, 5.239], [3.377, 10.071, 0.977], [3.976, 8.633, 6.179], [1.947, 1.35, 3.317], [4.45, 7.783, 3.28], [0.269, 5.615, 9.939], [2.279, 7.336, 2.161], [9.451, 7.795, 8.151], [1.174, 3.202, 5.364], [4.399, 5.964, 8.221], [4.062, 5.272, 2.375], [3.905, 2.903, 5.306], [3.323, 4.504, 0.016], [7.601, 9.6, 7.305], [9.003, 2.431, 6.337], [8.167, 2.192, 0.401], [5.814, 1.445, 10.09], [0.142, 1.018, 1.254]], "Si": [[4.258, 4.05, 1.279], [9.761, 3.244, 5.066], [8.305, 8.133, 7.063], [3.799, 6.832, 2.111], [6.041, 7.769, 3.799], [10.125, 9.052, 5.13], [3.539, 4.63, 8.565], [3.486, 9.993, 6.928], [7.695, 7.985, 1.104], [5.933, 0.524, 3.961], [9.713, 1.741, 10.15], [0.569, 4.389, 8.864]], "Ta": [[3.441, 8.761, 9.863], [5.312, 2.609, 6.45], [0.624, 6.903, 1.186]]}}, "structure_relaxed_by_dft": {"cubic_cell_side_angstrom": 10.174, "positions_angstrom": {"Al": [[0.165, 1.162, 2.974], [7.994, 3.563, 7.443], [3.377, 1.093, 2.286], [2.385, 2.047, 4.946], [7.011, 0.899, 1.067], [6.653, 2.971, 9.72], [8.747, 0.869, 7.244]], "Mg": [[7.436, 5.607, 5.539], [5.214, 7.323, 6.997], [8.526, 6.085, 8.824], [6.144, 0.183, 8.555], [5.836, 5.839, 9.73], [0.607, 9.201, 8.438], [3.05, 8.958, 4.483], [0.187, 6.322, 4.547]], "O": [[9.494, 2.506, 3.668], [2.566, 9.707, 8.266], [1.694, 7.964, 9.874], [6.653, 3.988, 6.287], [1.959, 4.645, 8.082], [4.386, 7.243, 0.656], [4.97, 8.746, 8.745], [9.204, 4.806, 5.102], [0.437, 2.996, 9.64], [1.228, 8.074, 4.89], [9.819, 9.895, 3.805], [8.931, 7.895, 5.486], [4.336, 0.371, 3.593], [7.226, 1.984, 7.968], [4.4, 3.404, 8.033], [5.728, 4.12, 0.663], [7.022, 7.519, 2.519], [7.391, 6.851, 0.03], [7.247, 6.881, 7.227], [2.552, 0.502, 5.787], [9.368, 8.029, 1.254], [7.295, 9.44, 0.592], [6.742, 1.091, 2.715], [9.491, 4.577, 7.818], [10.067, 9.964, 6.49], [0.206, 5.901, 2.653], [4.704, 0.865, 7.297], [3.817, 2.685, 1.913], [9.634, 0.726, 8.845], [6.393, 9.213, 4.398], [7.235, 4.42, 8.868], [6.015, 6.668, 4.925], [6.238, 1.475, 5.221], [3.394, 10.065, 0.983], [3.985, 8.64, 6.201], [1.935, 1.327, 3.33], [4.45, 7.801, 3.274], [0.219, 5.584, 9.956], [2.264, 7.33, 2.168], [9.452, 7.78, 8.135], [1.176, 3.2, 5.368], [4.394, 5.974, 8.267], [4.07, 5.281, 2.385], [3.912, 2.892, 5.291], [3.278, 4.525, 0.035], [7.611, 9.588, 7.29], [9.006, 2.444, 6.332], [8.175, 2.181, 0.401], [5.82, 1.438, 10.096], [0.159, 1.01, 1.24]], "Si": [[4.234, 4.058, 1.286], [9.766, 3.25, 5.057], [8.305, 8.119, 7.05], [3.792, 6.845, 2.119], [6.043, 7.77, 3.791], [10.125, 9.068, 5.124], [3.515, 4.646, 8.583], [3.489, 10.004, 6.935], [7.718, 7.982, 1.105], [5.936, 0.532, 3.957], [9.711, 1.729, 10.14], [0.551, 4.393, 8.844]], "Ta": [[3.46, 8.758, 9.865], [5.294, 2.607, 6.444], [0.63, 6.848, 1.177]]}}, "run_times": ["a learned potential's quench at 7 K/ps in LAMMPS, 4 melts to a run, 4 runs (397 to 400 atoms): 2,793 to 4,945 s each on 4 vCPUs (AMD EPYC, Intel Xeon).", "a learned potential's quench of 6 small cells in LAMMPS (82 atoms): 318 s on 4 vCPUs (AMD EPYC).", "r²SCAN relaxation, 6 runs (80 to 82 atoms): 23 to 83 s each on 16 vCPUs (AMD EPYC, Intel Xeon).", "r²SCAN single point, 6 runs (80 to 82 atoms): 6 to 11 s each on 16 vCPUs (AMD EPYC, Intel Xeon).", "HSE06 single point, 6 runs (80 to 82 atoms): 13 to 26 s each on 16 vCPUs (AMD EPYC, Intel Xeon)."]}